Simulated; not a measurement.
{"series": "Selective deposition: MoO₂Cl₂ [dichlorodioxomolybdenum] on a layer of SiMe₃(NMe₂) [(dimethylamino)trimethylsilane] on each surface", "what_changes": "the surface", "about": "These values are gathered from the members' own records, and the series may have further members that aren't given here. A pair of members is compared in the methods that have both. The methods disagree on it if two put it in opposite orders, each by more than any stated margin, and it's otherwise too close to tell if one is within that margin. Signs are counted likewise. A percentage is null where the mean size is within the margin. Agreement between methods doesn't show that they're right.", "quantities": [{"quantity": "the whole precursor's adsorption energy on the full layer, in eV", "methods_and_checks": ["Plane-wave PAW DFT on slabs in the DFT code. Learned potentials proposed the structures, r²SCAN+rVV10 converged them, and any other method is a single point on those. Energies have no zero-point terms. Each member has the fastest of its searched reactions, by transition-state theory at 250 °C and 10 Pa, so the sort can change along the series. A product can fall back until its by-product leaves, or until a further step uses it up, which is assumed to take a second. An H atom that splits off an arriving molecule on a metal is assumed not to return. The layer is one packing in a small periodic cell, on an ideal slab, and a missing molecule repeats in every cell. A real layer has a range of gaps, and boundaries and dirt, and can spread aside to make room. A co-reactant can also change it, as by hydrolysing a silane's remaining ligands. So these numbers don't say whether a real film grows. No barrier in a layer has been checked against a measurement. Forty cases on layers were searched again, from another seed and with twice the effort. In r²SCAN+rVV10, 76 bound states moved by 0.06 eV on average (5% of the binding), and three were lower by 0.2 to 0.9 eV. 126 reactions' tops moved by 0.15 eV (13% of their mean distance from the gas's level): 12 were lower by 0.2 to 1.3 eV, and 14 higher by 0.2 to 1.0. So the fastest rate at 250 °C moved over a hundredfold on 17 of 75 faces. Both searches share their potentials and their rules for sites, and can miss the same path. These are calculated steps on ideal slabs, and no forecast of whether or where a film grows, even where the methods agree. A rule that we built on such steps called 22 of 50 published cases of selective deposition rightly (44%), where always saying “no selectivity” gets 25."], "members": [{"member": "Mo(110), with half a layer of O in threefold hollows (2×1)", "r²SCAN+rVV10": -2.44, "rev-vdW-DF2": -2.09, "optB88-vdW": -2.17}, {"member": "Ru(0001), with a quarter layer of O in hcp hollows (2×2)", "r²SCAN+rVV10": -1.76, "rev-vdW-DF2": -1.27, "optB88-vdW": -1.35}, {"member": "Si(100)-(2×1), with one OH and one H on each dimer, and every OH on the same side of the row", "r²SCAN+rVV10": -0.33, "rev-vdW-DF2": -0.29, "optB88-vdW": -0.44, "HSE06-D3(BJ)": -0.41}, {"member": "Si₀.₅Ge₀.₅(100), with OH on each dimer's Si and H on its Ge, on alternate sides of the row", "r²SCAN+rVV10": -0.43, "rev-vdW-DF2": -0.36, "optB88-vdW": -0.54, "HSE06-D3(BJ)": -0.47}, {"member": "W(110), with half a layer of O in threefold hollows (2×1)", "r²SCAN+rVV10": -2.3, "rev-vdW-DF2": -1.72, "optB88-vdW": -1.84}, {"member": "amorphous Al₂O₃ with 7.2 OH per nm²", "r²SCAN+rVV10": -0.65, "rev-vdW-DF2": -0.51, "optB88-vdW": -0.78, "HSE06-D3(BJ)": -0.85, "ωB97M-V": -0.69}, {"member": "amorphous HfO₂ with 6.7 F per nm²", "r²SCAN+rVV10": -1.37, "rev-vdW-DF2": -1.0, "optB88-vdW": -1.22, "HSE06-D3(BJ)": -1.38, "ωB97M-V": -1.29}, {"member": "amorphous HfO₂ with 6.7 OH per nm²", "r²SCAN+rVV10": -1.19, "rev-vdW-DF2": -0.83, "optB88-vdW": -1.09, "HSE06-D3(BJ)": -1.43}, {"member": "amorphous InGaZnO₄ with 6.9 OH per nm²", "r²SCAN+rVV10": -0.32, "rev-vdW-DF2": -0.27, "optB88-vdW": -0.41, "HSE06-D3(BJ)": -0.42}, {"member": "amorphous SiO₂ with 4.1 OH per nm²", "r²SCAN+rVV10": -0.44, "rev-vdW-DF2": -0.37, "optB88-vdW": -0.57, "HSE06-D3(BJ)": -0.59, "ωB97M-V": -0.48}, {"member": "amorphous Si₂N₂O with 1.7 NH₂, 3.4 OH and 3.4 NH per nm²", "r²SCAN+rVV10": -0.47, "rev-vdW-DF2": -0.37, "optB88-vdW": -0.55, "HSE06-D3(BJ)": -0.56}, {"member": "amorphous Ta₂O₅ with 4.7 OH per nm²", "r²SCAN+rVV10": -0.4, "rev-vdW-DF2": -0.35, "optB88-vdW": -0.53, "HSE06-D3(BJ)": -0.55, "ωB97M-V": -0.44}, {"member": "amorphous TiO₂ with 4.1 OH per nm²", "r²SCAN+rVV10": -0.46, "rev-vdW-DF2": -0.41, "optB88-vdW": -0.61, "HSE06-D3(BJ)": -0.62, "ωB97M-V": -0.48}, {"member": "amorphous WO₃ with 4.1 OH per nm² (a model of tungsten's native oxide)", "r²SCAN+rVV10": -0.43, "rev-vdW-DF2": -0.34, "optB88-vdW": -0.53, "HSE06-D3(BJ)": -0.56, "ωB97M-V": -0.45}, {"member": "bare C54-TiSi₂(001)", "r²SCAN+rVV10": -5.39, "rev-vdW-DF2": -4.95, "optB88-vdW": -5.09}, {"member": "bare Co(0001)", "r²SCAN+rVV10": -2.78, "rev-vdW-DF2": -2.37, "optB88-vdW": -2.49}, {"member": "bare CoSi₂(111), ending in a Si–Co–Si trilayer", "note": "It binds more strongly beyond a barrier to its entry.", "r²SCAN+rVV10": -0.48, "rev-vdW-DF2": -0.48, "optB88-vdW": -0.66}, {"member": "bare Cu(100)", "r²SCAN+rVV10": -1.87, "rev-vdW-DF2": -1.2, "optB88-vdW": -1.41}, {"member": "bare Cu(110)", "r²SCAN+rVV10": -1.8, "rev-vdW-DF2": -1.33, "optB88-vdW": -1.51}, {"member": "bare Ir(111)", "r²SCAN+rVV10": -1.01, "rev-vdW-DF2": -0.59, "optB88-vdW": -0.8}, {"member": "bare Mo(110)", "r²SCAN+rVV10": -1.96, "rev-vdW-DF2": -1.51, "optB88-vdW": -1.73}, {"member": "bare Pt(111)", "r²SCAN+rVV10": -0.65, "rev-vdW-DF2": -0.53, "optB88-vdW": -0.73}, {"member": "bare Rh(111)", "r²SCAN+rVV10": -2.12, "rev-vdW-DF2": -1.66, "optB88-vdW": -1.72}, {"member": "bare Ru(0001)", "note": "It binds more strongly beyond a barrier to its entry.", "r²SCAN+rVV10": -1.32, "rev-vdW-DF2": -0.74, "optB88-vdW": -0.98}, {"member": "bare Ru(10-10)", "r²SCAN+rVV10": -3.83, "rev-vdW-DF2": -3.4, "optB88-vdW": -3.46}, {"member": "bare W(110)", "r²SCAN+rVV10": -1.94, "rev-vdW-DF2": -1.47, "optB88-vdW": -1.69}, {"member": "bare WC(0001), ending in W", "r²SCAN+rVV10": -3.73, "rev-vdW-DF2": -3.52, "optB88-vdW": -3.66}, {"member": "bare amorphous Al₂O₃", "r²SCAN+rVV10": -1.77, "rev-vdW-DF2": -1.52, "optB88-vdW": -1.77, "HSE06-D3(BJ)": -1.61}, {"member": "bare amorphous HfO₂", "r²SCAN+rVV10": -1.62, "rev-vdW-DF2": -1.27, "optB88-vdW": -1.49, "HSE06-D3(BJ)": -1.78}, {"member": "bare tetragonal W₂N(001), of the β-Mo₂N type", "r²SCAN+rVV10": -6.29, "rev-vdW-DF2": -5.39, "optB88-vdW": -5.48}, {"member": "bare β-Mo₂N(001)", "r²SCAN+rVV10": -5.2, "rev-vdW-DF2": -4.59, "optB88-vdW": -4.63}, {"member": "dried amorphous SiO₂, with strained, exposed Si and 1.4 free OH per nm²", "r²SCAN+rVV10": -0.87, "rev-vdW-DF2": -0.75, "optB88-vdW": -1.0, "HSE06-D3(BJ)": -1.02}, {"member": "hydroxylated monoclinic HfO₂(-111), with 2.3 terminal OH and 2.3 bridging OH per nm²", "r²SCAN+rVV10": -0.39, "rev-vdW-DF2": -0.28, "optB88-vdW": -0.46, "HSE06-D3(BJ)": -0.52, "ωB97M-V": -0.42}, {"member": "hydroxylated monoclinic ZrO₂(-111), with 4.5 bridging OH per nm²", "r²SCAN+rVV10": -0.29, "rev-vdW-DF2": -0.25, "optB88-vdW": -0.38, "HSE06-D3(BJ)": -0.41, "ωB97M-V": -0.31}, {"member": "hydroxylated rutile SnO₂(110), with 4.7 terminal OH and 4.7 bridging OH per nm²", "r²SCAN+rVV10": -0.38, "rev-vdW-DF2": -0.21, "optB88-vdW": -0.41, "HSE06-D3(BJ)": -0.47}, {"member": "hydroxylated wurtzite ZnO(0001), with 5.6 bridging OH per nm²", "r²SCAN+rVV10": -0.28, "rev-vdW-DF2": -0.24, "optB88-vdW": -0.36, "HSE06-D3(BJ)": -0.37}, {"member": "methylated amorphous SiO₂ (a model of SiOCH), with 2.8 Si–CH₃ and 1.4 OH per nm²", "r²SCAN+rVV10": -0.47, "rev-vdW-DF2": -0.42, "optB88-vdW": -0.63, "HSE06-D3(BJ)": -0.66, "ωB97M-V": -0.49}, {"member": "wurtzite CoO(0001) with 5.7 bridging OH per nm² (a model of cobalt's native oxide)", "note": "On the cobalt oxide, rev-vdW-DF2 and optB88-vdW nearly close the slab's gap (to 0.1 and 0.2 eV, against 0.9 in r²SCAN+rVV10 and 2.6 in HSE06-D3(BJ)), so their values there deserve less trust. For two layers' loss by heat they put the products 0.4 to 1.1 eV (18 to 36%) below r²SCAN+rVV10's, where HSE06-D3(BJ) put them 0.3 eV above.", "r²SCAN+rVV10": -0.44, "rev-vdW-DF2": -0.42, "optB88-vdW": -0.54, "HSE06-D3(BJ)": -0.26}, {"member": "α-cristobalite SiO₂(101) with 4.9 single silanols per nm²", "r²SCAN+rVV10": -0.41, "rev-vdW-DF2": -0.3, "optB88-vdW": -0.48, "HSE06-D3(BJ)": -0.54, "ωB97M-V": -0.42}, {"member": "β-Si₃N₄(0001) with 6.0 OH and 6.0 NH per nm²", "r²SCAN+rVV10": -0.4, "rev-vdW-DF2": -0.29, "optB88-vdW": -0.47, "HSE06-D3(BJ)": -0.5}]}, {"quantity": "the energy of the fastest reaction's top on the full layer, from the reactants, in eV"}, {"quantity": "the whole precursor's adsorption energy on the layer with one molecule missing, in eV", "methods_and_checks": ["Plane-wave PAW DFT on slabs in the DFT code. Learned potentials proposed the structures, r²SCAN+rVV10 converged them, and any other method is a single point on those. Energies have no zero-point terms. Each member has the fastest of its searched reactions, by transition-state theory at 250 °C and 10 Pa, so the sort can change along the series. A product can fall back until its by-product leaves, or until a further step uses it up, which is assumed to take a second. An H atom that splits off an arriving molecule on a metal is assumed not to return. The layer is one packing in a small periodic cell, on an ideal slab, and a missing molecule repeats in every cell. A real layer has a range of gaps, and boundaries and dirt, and can spread aside to make room. A co-reactant can also change it, as by hydrolysing a silane's remaining ligands. So these numbers don't say whether a real film grows. No barrier in a layer has been checked against a measurement. Forty cases on layers were searched again, from another seed and with twice the effort. In r²SCAN+rVV10, 76 bound states moved by 0.06 eV on average (5% of the binding), and three were lower by 0.2 to 0.9 eV. 126 reactions' tops moved by 0.15 eV (13% of their mean distance from the gas's level): 12 were lower by 0.2 to 1.3 eV, and 14 higher by 0.2 to 1.0. So the fastest rate at 250 °C moved over a hundredfold on 17 of 75 faces. Both searches share their potentials and their rules for sites, and can miss the same path. These are calculated steps on ideal slabs, and no forecast of whether or where a film grows, even where the methods agree. A rule that we built on such steps called 22 of 50 published cases of selective deposition rightly (44%), where always saying “no selectivity” gets 25."], "members": [{"member": "Mo(110), with half a layer of O in threefold hollows (2×1)", "r²SCAN+rVV10": -2.59, "rev-vdW-DF2": -2.23, "optB88-vdW": -2.35}, {"member": "Ru(0001), with a quarter layer of O in hcp hollows (2×2)", "r²SCAN+rVV10": -2.56, "rev-vdW-DF2": -2.03, "optB88-vdW": -2.1}, {"member": "Si(100)-(2×1), with one OH and one H on each dimer, and every OH on the same side of the row", "r²SCAN+rVV10": -0.82, "rev-vdW-DF2": -0.66, "optB88-vdW": -0.89, "HSE06-D3(BJ)": -0.93}, {"member": "Si₀.₅Ge₀.₅(100), with OH on each dimer's Si and H on its Ge, on alternate sides of the row", "r²SCAN+rVV10": -0.84, "rev-vdW-DF2": -0.66, "optB88-vdW": -0.88, "HSE06-D3(BJ)": -0.95}, {"member": "W(110), with half a layer of O in threefold hollows (2×1)", "r²SCAN+rVV10": -2.38, "rev-vdW-DF2": -1.87, "optB88-vdW": -1.95}, {"member": "amorphous Al₂O₃ with 7.2 OH per nm²", "r²SCAN+rVV10": -1.44, "rev-vdW-DF2": -1.25, "optB88-vdW": -1.49, "HSE06-D3(BJ)": -1.59, "ωB97M-V": -1.43}, {"member": "amorphous HfO₂ with 6.7 F per nm²", "r²SCAN+rVV10": -1.43, "rev-vdW-DF2": -1.07, "optB88-vdW": -1.29, "HSE06-D3(BJ)": -1.49, "ωB97M-V": -1.35}, {"member": "amorphous HfO₂ with 6.7 OH per nm²", "r²SCAN+rVV10": -1.61, "rev-vdW-DF2": -1.21, "optB88-vdW": -1.47, "HSE06-D3(BJ)": -1.74}, {"member": "amorphous InGaZnO₄ with 6.9 OH per nm²", "r²SCAN+rVV10": -1.41, "rev-vdW-DF2": -1.1, "optB88-vdW": -1.37, "HSE06-D3(BJ)": -1.55, "ωB97M-V": -1.39}, {"member": "amorphous SiO₂ with 4.1 OH per nm²", "r²SCAN+rVV10": -0.51, "rev-vdW-DF2": -0.35, "optB88-vdW": -0.53, "HSE06-D3(BJ)": -0.57, "ωB97M-V": -0.51}, {"member": "amorphous Si₂N₂O with 1.7 NH₂, 3.4 OH and 3.4 NH per nm²", "r²SCAN+rVV10": -1.17, "rev-vdW-DF2": -0.89, "optB88-vdW": -1.14, "HSE06-D3(BJ)": -1.27}, {"member": "amorphous Ta₂O₅ with 4.7 OH per nm²", "r²SCAN+rVV10": -0.81, "rev-vdW-DF2": -0.61, "optB88-vdW": -0.82, "HSE06-D3(BJ)": -0.9}, {"member": "amorphous TiO₂ with 4.1 OH per nm²", "r²SCAN+rVV10": -0.84, "rev-vdW-DF2": -0.65, "optB88-vdW": -0.84, "HSE06-D3(BJ)": -0.96, "ωB97M-V": -0.91}, {"member": "amorphous WO₃ with 4.1 OH per nm² (a model of tungsten's native oxide)", "r²SCAN+rVV10": -0.75, "rev-vdW-DF2": -0.6, "optB88-vdW": -0.82, "HSE06-D3(BJ)": -0.89, "ωB97M-V": -0.81}, {"member": "bare C54-TiSi₂(001)", "r²SCAN+rVV10": -5.78, "rev-vdW-DF2": -5.4, "optB88-vdW": -5.48}, {"member": "bare Co(0001)", "r²SCAN+rVV10": -2.83, "rev-vdW-DF2": -2.48, "optB88-vdW": -2.57}, {"member": "bare CoSi₂(111), ending in a Si–Co–Si trilayer", "r²SCAN+rVV10": -2.81, "rev-vdW-DF2": -2.28, "optB88-vdW": -2.37}, {"member": "bare Cu(100)", "note": "No sound bound state of the whole precursor was found, but a pose reacted as DFT relaxed it."}, {"member": "bare Cu(110)", "r²SCAN+rVV10": -2.77, "rev-vdW-DF2": -1.97, "optB88-vdW": -2.01}, {"member": "bare Ir(111)", "r²SCAN+rVV10": -2.59, "rev-vdW-DF2": -2.04, "optB88-vdW": -2.07}, {"member": "bare Mo(110)", "r²SCAN+rVV10": -5.57, "rev-vdW-DF2": -5.04, "optB88-vdW": -5.07}, {"member": "bare Pt(111)", "r²SCAN+rVV10": -1.64, "rev-vdW-DF2": -1.15, "optB88-vdW": -1.18}, {"member": "bare Rh(111)", "r²SCAN+rVV10": -2.78, "rev-vdW-DF2": -2.31, "optB88-vdW": -2.35}, {"member": "bare Ru(0001)", "r²SCAN+rVV10": -3.6, "rev-vdW-DF2": -3.08, "optB88-vdW": -3.13}, {"member": "bare Ru(10-10)", "r²SCAN+rVV10": -4.07, "rev-vdW-DF2": -3.65, "optB88-vdW": -3.66}, {"member": "bare W(110)", "r²SCAN+rVV10": -5.13, "rev-vdW-DF2": -4.6, "optB88-vdW": -4.66}, {"member": "bare tetragonal W₂N(001), of the β-Mo₂N type", "note": "The full layer's own pose binds less well without the missing molecule.", "r²SCAN+rVV10": -6.07, "rev-vdW-DF2": -5.15, "optB88-vdW": -5.17}, {"member": "bare β-Mo₂N(001)", "r²SCAN+rVV10": -5.95, "rev-vdW-DF2": -5.33, "optB88-vdW": -5.35}, {"member": "hydroxylated monoclinic HfO₂(-111), with 2.3 terminal OH and 2.3 bridging OH per nm²", "r²SCAN+rVV10": -2.1, "rev-vdW-DF2": -1.57, "optB88-vdW": -1.81, "HSE06-D3(BJ)": -2.15, "ωB97M-V": -2.09}, {"member": "hydroxylated monoclinic ZrO₂(-111), with 4.5 bridging OH per nm²", "r²SCAN+rVV10": -1.94, "rev-vdW-DF2": -1.67, "optB88-vdW": -1.93, "HSE06-D3(BJ)": -2.25, "ωB97M-V": -1.94}, {"member": "hydroxylated rutile SnO₂(110), with 4.7 terminal OH and 4.7 bridging OH per nm²", "r²SCAN+rVV10": -0.99, "rev-vdW-DF2": -0.58, "optB88-vdW": -0.84, "HSE06-D3(BJ)": -1.13}, {"member": "hydroxylated wurtzite ZnO(0001), with 5.6 bridging OH per nm²", "r²SCAN+rVV10": -2.38, "rev-vdW-DF2": -2.0, "optB88-vdW": -2.24, "HSE06-D3(BJ)": -2.56}, {"member": "α-cristobalite SiO₂(101) with 4.9 single silanols per nm²", "r²SCAN+rVV10": -0.77, "rev-vdW-DF2": -0.58, "optB88-vdW": -0.81, "HSE06-D3(BJ)": -0.84, "ωB97M-V": -0.74}, {"member": "β-Si₃N₄(0001) with 6.0 OH and 6.0 NH per nm²", "r²SCAN+rVV10": -0.76, "rev-vdW-DF2": -0.53, "optB88-vdW": -0.77, "HSE06-D3(BJ)": -0.87}]}, {"quantity": "the energy of the fastest reaction's top on the layer with one molecule missing, from the reactants, in eV"}]}